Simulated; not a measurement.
{"formula": "Ba3ScUS6", "space_group": "R-3c", "property": "magnetic ordering temperature, exchange couplings and magnons", "method": {"name": "r²SCAN+rVV10 fit to collinear orders' energies, with a classical Monte Carlo", "program": "The DFT code and UppASD 6.0.2", "known_error": "Our tests had too few crystals with such spins to give its error."}, "notes": ["These values belong to the calculated collinear order, which may well not be the real one, and another order would have others.", "The couplings are from the energies of collinear orders, with the relaxed crystal held. 10 runs were made, in cells of up to 44 atoms. The k-meshes have 45 to 80 points. The order's distortion, which is averaged out of the structure, is left out of these runs too. It lowers the calculated order, so the model can understate that order's stability and its ordering temperature.", "The Curie–Weiss temperature is much rougher than an ordering temperature, and can have the wrong sign where couplings compete.", "With the same couplings, quantum spins S would have mean-field and Curie–Weiss temperatures (S + 1)/S times as large as these classical ones.", "The remaining notes are on the crystal's structure and ground state.", "A partly filled 5f shell has several states in r²SCAN, and a calculation can end in one that is up to 0.1 eV per atom above the lowest, with another gap and another ranking of the magnetic orders.", "The ground state's moments on uranium are the spins alone, without the orbital moments that spin–orbit coupling brings. The real moments on uranium, and their order, may be quite different, or they may vanish.", "r²SCAN puts the filled 5f levels of uranium too high and the empty ones too low, so the real gap may be much wider than r²SCAN's.", "r²SCAN+rVV10 can choose the wrong magnetic order, or give one to a crystal that really has none."], "caution": "Some of these results are doubtful; see the notes after them.", "structure": {"cell": {"a": 12.112, "c": 13.893}, "sites": [["Ba", "18e", 0.3761, 0, 0.25], ["Sc", "6b", 0, 0, 0], ["U", "6a", 0, 0, 0.25], ["S", "36f", 0.0235, 0.181, 0.3865]], "relaxed_in": "r²SCAN+rVV10", "starting_structure": "a guess, made by putting other elements into another crystal's structure, and relaxing or resizing it with learned potentials"}, "values": {"curie_temperature_K": null}, "ground_state": {"method": "r²SCAN+rVV10", "program": "dft", "energy_above_hull_meV_per_atom": 0, "magnetic_order": "ferromagnetic", "kind_of_order_is_decided_in_this_method": false}, "notes_on_the_results": {"notes": ["Those differ slightly, which adds to the error of any difference between the runs, and can by itself fail a check.", "The fit is too poor for any of the figures below to be given as a value. Such a misfit comes from couplings of more than two spins, from orbitals that are filled differently in different orders, or from longer couplings than could be fitted.", "They are fitted to E = −Σ J e·e over pairs of unit vectors, so a positive J favours parallel spins. There are 3 couplings, out to 8.4 Å, which take in those of longer bonds. Of the couplings, 2 are too small to tell from none, and taken as none. The fit misses the energies by 8.3 meV per spin, where those energies span 37 meV per spin. The spins are U 3.0 μB, by the orders' net moments. In this method it is a metal, whose couplings can reach much further than these cells show, so the fit is rougher than an insulator's. Spin–orbit coupling is left out, and the functional describes the f moments of U badly, so what follows may be far from the truth.", "The chief couplings in meV, each with the first atom's number of such neighbours: U–U +11.4 (2 at 6.95 Å).", "All of one atom's couplings add up to: U +22.9 meV.", "In the model this order is stable against every small turn, so no spiral, canting or other order lies lower.", "In a classical Monte Carlo (UppASD) it orders at 2.7 K, against 88 K in mean field. Its couplings of over a twentieth of the strongest join the spins only into chains. The Monte Carlo's figure then rests on what little holds the order together, and on the shape of the sample that was simulated, so it isn't given as a value. Whether and where the real crystal orders would also depend on quantum fluctuations and on the anisotropy, which is left out. The Curie–Weiss temperature is +88 K.", "Magnons, by UppASD's linear spin-wave theory without anisotropy: their band is 30 meV wide, and some spins twist almost freely, at least in one direction, so no stiffness is given for the long waves. The higher magnons would be broadened by the electrons' spin flips.", "The remaining notes are on the crystal's structure and ground state.", "The magnetic order is undecided, since the lowest states are too close to rank with confidence.", "A distortion to a lower symmetry shifts atoms by up to 0.01 Å, which is averaged out in the structure that is given."]}, "run_times": {"this_property": ["r²SCAN+rVV10 single point, 6 runs (spin-polarised): from 73 s (22 atoms, 80 k-points) to 25 min (44 atoms, 50 k-points) on 16 vCPUs (Intel Xeon), summing to 57 min.", "r²SCAN+rVV10 single point, 4 runs (44 atoms, 45 k-points, spin-polarised): 2.0 to 4.2 min each on 16 vCPUs (Intel Xeon), summing to 11 min.", "UppASD, classical Heisenberg Monte Carlo temperature scan with the model's ground state and spin waves (2 spins and 2 couplings per cell, supercells of some thousands of spins): 30 s on 16 vCPUs (AMD EPYC).", "Together these used 18 vCPU-hours."]}}